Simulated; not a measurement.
{"material": "R-3 CaSnO₃(10-14) on P-4m2 InGaP₂(112) [zincblende (110)]", "family": "junctions of semiconductors and insulators", "design": {"substrate": "InGaP2", "film": "CaSnO3 R-3", "fit": 1}, "method": "One abrupt interface between two stoichiometric slabs in vacuum, at 0 K, with the film strained to the substrate. Indices are on the axes of each space group's standard setting. Each crystal was relaxed beforehand in r²SCAN+rVV10 in VASP. The learned potential PET-MAD ranked its faces and endings, and with D3 chose the arrangement, and but for magnetic metals and some other magnets set the film's thinning and inner displacements and each slab's far face, which DFT holds as they are. r²SCAN+rVV10 in our DFT code (PAW, 480 eV, dipole correction) relaxed up to 6 Å on each side of the interface, and the same atoms of each slab alone, for up to three pairs of endings. The values are those of the pair with the highest work of separation less the cost of its two cuts, which is the potential's less what the bare slabs gain in DFT. Band edges are those of the unstrained bulk crystals in HSE06, plus any spin–orbit shift from r²SCAN in VASP, lined up by the atoms' potentials in each slab's middle, and followed to the interface along any field there.", "check_against_measurements": {"summary": "The valence offsets were compared with published measurements on 103 pairs, whatever face was measured, and the conduction offsets on 40, many of them derived from measured gaps. They were 0.91 and 0.93 eV off (root mean square). Half of the valence offsets were within 0.38 eV, but 19 missed by over 1 eV, and the worst by 3.9 eV. Sorted afterwards, those with a face that is said to be made neutral by a partly filled plane, or with a warning of a field, did no better than predicting no change, and those with a gap of over 6 eV were about 1.2 eV off. The work and the dipole are unchecked. About a fifth of the library was added after this comparison: most of its magnets, ordered alloys and semimetals, every crystal of over 24 atoms, and those with Pr, Nd or a noble gas.", "properties": {"valence offset": {"bar": "missed, with a mean error in a change of 0.92 eV, against a bar of 0.35 and 1.76 for predicting no change", "least_change_taken_as_resolved": "0.95 eV"}, "conduction offset": {"bar": "missed, with a mean error in a change of 0.70 eV, against a bar of 0.35 and 1.42 for predicting no change", "least_change_taken_as_resolved": "0.95 eV"}}}, "known_limit": "Our DFT code often warns that a k-mesh, which is shifted off Γ, lacks the crystal's symmetry. For 107 bulk crystals with that warning, the HSE06 gaps were within 0.1 eV of VASP's. Its effect on the slabs is untested.", "warnings": ["InGaP₂ is a small ordered cell, which stands for a crystal whose mixed atoms are usually disordered. Its gap and band edges may differ from a random one's by a few tenths of an eV.", "Nothing tests how far the two crystals would react in time, or whether this interface could be grown. Other faces, endings or oxygen contents can give very different values."], "substrate": {"formula": "InGaP2", "space_group": "P-4m2", "lattice_lengths_A": [3.985, 3.985, 5.709], "face": "(112)", "cells_in_the_ending": 1, "outer_planes_before_relaxing": "InGaP₂, InGaP₂ at 2.1 Å", "on_the_relaxed_bare_face": "each element's outermost atom lies at a depth of 0.0 Å for P, 0.7 Å for In and 0.8 Å for Ga", "hse06_gap_eV": 1.78, "r2scan_rvv10_gap_without_spin_orbit_coupling_eV": 1.39, "spin_orbit_coupling_included": true, "bare_ionisation_energy_eV": 5.57, "bare_electron_affinity_eV": 3.79}, "film": {"formula": "CaSnO3", "space_group": "R-3", "lattice_lengths_A": [5.504, 5.504, 15.254], "face": "(10-14)", "cells_in_the_ending": 1, "outer_planes_before_relaxing": "O, SnO₂ at 0.8 Å, Ca at 1.1 Å, CaSn at 1.5 Å", "on_the_relaxed_bare_face": "each element's outermost atom lies at a depth of 0.0 Å for O, 1.0 Å for Sn and 1.1 Å for Ca", "note": "The lattice lengths are the unstrained crystal's, and the bare levels the strained film's.", "hse06_gap_eV": 4.8, "r2scan_rvv10_gap_without_spin_orbit_coupling_eV": 3.74, "spin_orbit_coupling_included": true, "bare_ionisation_energy_eV": 7.91, "bare_electron_affinity_eV": 3.11}, "fit": "1 cell of CaSnO₃(10-14) on 1 of InGaP₂(112), with [1-210] along [1-10], in 45.2 Å² and 114 atoms; the film is strained by +2.4% and −1.4% in the plane and −0.3% along its normal", "values": {"valence_offset_eV": -2.87, "conduction_offset_eV": 0.15, "work_of_separation_J_per_m2": 1.39, "shortest_distance_across_A": 1.9, "interface_dipole_eV": -0.53, "alignment": "straddling (type I), with the lower conduction edge in InGaP₂ and the higher valence edge in InGaP₂"}, "standard_errors": {}, "definitions": {"valence_offset_eV": "The film's valence edge less the substrate's.", "conduction_offset_eV": "The film's conduction edge less the substrate's.", "work_of_separation_J_per_m2": "The energy to part the interface into two relaxed slabs, with the film still strained.", "shortest_distance_across_A": "The shortest distance between an atom of the substrate and one of the film.", "interface_dipole_eV": "How far joining raises the film's levels against the substrate's, from where a common vacuum level puts them."}, "search": ["the learned potential PET-MAD, with D3's dispersion, relaxed 32 placings, and has a work of separation of 1.36 J/m² for this one", "InGaP₂ ends, before relaxing and in one cell of its face, in InGaP₂, InGaP₂ at 2.1 Å", "CaSnO₃ ends, before relaxing and in one cell of its face, in O, SnO₂ at 0.8 Å, Ca at 1.1 Å, CaSn at 1.5 Å", "InGaP₂'s indices are on its ordered cell's axes, and its (112) is the (110) face of its parent zincblende"], "other_endings": [], "bonding": "shortest distance across 1.90 Å (O–Ga, the film's atom first); contacts within 1.17 times their covalent radii and 0.7 Å of both atoms' shortest: O–Ga 2.2 per nm² at 1.90 Å, O–In 2.2 per nm² at 2.21 Å, Sn–P 2.2 per nm² at 2.74 Å, Ca–P 4.4 per nm² at 3.04–3.21 Å", "structure": {"cell_A": [[5.635, 0.0, 0.0], [0.0, 8.022, 0.0], [0.0, 0.0, 56.0]], "symbols": "P In Ga P P In Ga P P In Ga P P In Ga P P In Ga P P In Ga P P In Ga P P In Ga P P In Ga P P In Ga P P In Ga P O O O Sn Ca Ca Sn O O O O O O Sn Ca Ca Sn O O O O O O Sn Ca Ca Sn O O O O O O Sn Ca Ca Sn O O O O O O Sn Ca Ca Sn O O O O O O Sn Ca Ca Sn O O O O O O Sn Ca Ca Sn O O O", "substrate_atoms": 44, "positions_from_the_learned_potential_A": [[4.18, 1.66, 7.03], [5.26, 3.82, 7.7], [5.23, 7.75, 7.76], [3.95, 5.89, 7.19], [1.4, 7.71, 9.25], [2.82, 1.78, 9.21], [2.81, 5.79, 9.28], [1.41, 3.87, 9.43], [4.22, 5.73, 11.23], [5.62, 7.84, 11.36], [5.62, 3.8, 11.35], [4.18, 1.89, 11.38], [1.41, 3.74, 13.25], [2.82, 5.83, 13.33], [2.82, 1.82, 13.33], [1.41, 7.92, 13.42], [4.23, 1.76, 15.25], [-0.0, 3.85, 15.34], [-0.0, 7.86, 15.34], [4.23, 5.95, 15.42], [1.41, 7.8, 17.26], [2.82, 1.87, 17.34], [2.82, 5.89, 17.34], [1.41, 3.97, 17.43], [4.23, 5.83, 19.26], [-0.0, 7.92, 19.35], [-0.0, 3.91, 19.35], [4.23, 1.99, 19.43], [1.41, 3.85, 21.27], [2.82, 5.94, 21.35], [2.82, 1.93, 21.35], [1.41, 0.01, 21.44], [4.19, 1.87, 23.3], [0.03, 3.91, 23.37], [5.6, 7.99, 23.33], [4.26, 6.02, 23.42], [1.44, 7.91, 25.17], [2.9, 1.95, 25.52], [2.78, 5.99, 25.28], [1.42, 4.04, 25.47], [3.94, 5.99, 27.29], [0.06, 7.86, 27.22], [5.42, 4.12, 27.22], [4.37, 2.0, 27.62], [1.18, 7.41, 48.97], [5.62, 4.66, 48.35], [4.19, 0.41, 48.27], [5.22, 6.61, 48.0], [5.18, 2.42, 47.88], [2.12, 4.39, 47.6], [2.35, 0.02, 47.47], [3.36, 6.19, 47.15], [1.69, 2.01, 47.24], [0.72, 7.09, 46.36], [3.97, 3.23, 46.13], [3.0, 0.4, 45.47], [1.33, 4.15, 45.4], [2.32, 2.29, 45.18], [2.35, 6.17, 44.91], [5.11, 7.91, 44.68], [5.13, 3.73, 44.5], [0.5, 1.89, 44.28], [4.46, 5.64, 44.17], [3.47, 2.77, 43.53], [1.15, 6.91, 43.15], [0.17, 4.04, 42.5], [4.13, 7.81, 42.43], [5.13, 5.96, 42.19], [5.14, 1.79, 41.99], [2.3, 3.55, 41.72], [2.31, 7.4, 41.52], [3.31, 5.54, 41.28], [1.63, 1.29, 41.22], [0.66, 6.44, 40.56], [3.96, 2.56, 40.18], [2.99, 7.71, 39.53], [1.31, 3.46, 39.46], [2.31, 1.6, 39.22], [2.32, 5.46, 39.02], [5.12, 7.21, 38.75], [5.13, 3.05, 38.55], [0.49, 1.19, 38.32], [4.45, 4.96, 38.25], [3.47, 2.09, 37.59], [1.15, 6.23, 37.21], [0.17, 3.36, 36.56], [4.13, 7.13, 36.49], [5.13, 5.27, 36.25], [5.14, 1.1, 36.05], [2.3, 2.86, 35.78], [2.31, 6.71, 35.58], [3.31, 4.86, 35.35], [1.63, 0.61, 35.28], [0.66, 5.76, 34.62], [3.96, 1.87, 34.24], [2.97, 7.04, 33.58], [1.33, 2.78, 33.54], [2.3, 0.93, 33.28], [2.3, 4.79, 32.99], [5.09, 6.55, 32.91], [5.13, 2.38, 32.67], [0.45, 0.51, 32.42], [4.52, 4.32, 32.45], [3.41, 1.45, 31.62], [1.1, 5.68, 31.2], [0.18, 2.67, 30.72], [4.05, 6.48, 30.58], [5.1, 4.61, 30.46], [5.11, 0.4, 30.29], [2.19, 2.22, 29.74], [2.31, 5.95, 29.5], [3.25, 4.12, 29.83], [1.33, 7.76, 29.03], [0.72, 4.63, 28.79]], "relaxed_positions_A": [[4.18, 1.66, 7.03], [5.26, 3.82, 7.7], [5.23, 7.75, 7.76], [3.95, 5.89, 7.19], [1.4, 7.71, 9.25], [2.82, 1.78, 9.21], [2.81, 5.79, 9.28], [1.41, 3.87, 9.43], [4.22, 5.73, 11.23], [5.62, 7.84, 11.36], [5.62, 3.8, 11.35], [4.18, 1.89, 11.38], [1.41, 3.74, 13.25], [2.82, 5.83, 13.33], [2.82, 1.82, 13.33], [1.41, 7.92, 13.42], [4.23, 1.76, 15.25], [0.0, 3.85, 15.34], [0.0, 7.86, 15.34], [4.23, 5.95, 15.42], [1.41, 7.8, 17.26], [2.82, 1.87, 17.34], [2.82, 5.89, 17.34], [1.41, 3.97, 17.43], [4.23, 5.83, 19.26], [0.0, 7.92, 19.35], [0.0, 3.91, 19.35], [4.23, 1.99, 19.43], [1.41, 3.85, 21.27], [2.82, 5.94, 21.35], [2.82, 1.93, 21.35], [1.41, 0.01, 21.44], [4.18, 1.87, 23.31], [0.02, 3.91, 23.37], [5.6, 7.99, 23.33], [4.26, 6.02, 23.43], [1.43, 7.91, 25.19], [2.91, 1.94, 25.53], [2.77, 5.99, 25.27], [1.42, 4.04, 25.48], [3.92, 5.99, 27.3], [0.06, 7.85, 27.24], [5.43, 4.12, 27.24], [4.37, 2.0, 27.64], [1.19, 7.41, 48.97], [5.63, 4.66, 48.36], [4.2, 0.42, 48.27], [5.23, 6.61, 48.0], [5.19, 2.43, 47.89], [2.13, 4.39, 47.6], [2.36, 0.02, 47.48], [3.37, 6.2, 47.16], [1.7, 2.01, 47.25], [0.74, 7.09, 46.37], [3.98, 3.23, 46.14], [3.01, 0.4, 45.47], [1.34, 4.16, 45.41], [2.34, 2.3, 45.19], [2.36, 6.17, 44.92], [5.13, 7.91, 44.69], [5.14, 3.74, 44.51], [0.51, 1.89, 44.29], [4.47, 5.64, 44.18], [3.48, 2.78, 43.54], [1.16, 6.92, 43.16], [0.19, 4.04, 42.5], [4.14, 7.81, 42.43], [5.14, 5.96, 42.2], [5.15, 1.79, 41.99], [2.31, 3.55, 41.73], [2.32, 7.4, 41.53], [3.32, 5.55, 41.29], [1.64, 1.29, 41.22], [0.67, 6.44, 40.57], [3.98, 2.56, 40.19], [3.0, 7.71, 39.53], [1.32, 3.46, 39.46], [2.32, 1.61, 39.23], [2.34, 5.46, 39.02], [5.13, 7.22, 38.76], [5.14, 3.05, 38.56], [0.5, 1.19, 38.32], [4.46, 4.96, 38.25], [3.48, 2.09, 37.6], [1.16, 6.23, 37.22], [0.19, 3.36, 36.57], [4.14, 7.13, 36.49], [5.14, 5.27, 36.26], [5.15, 1.11, 36.05], [2.31, 2.86, 35.79], [2.32, 6.72, 35.59], [3.32, 4.86, 35.35], [1.64, 0.61, 35.28], [0.67, 5.76, 34.63], [3.98, 1.88, 34.25], [2.98, 7.05, 33.59], [1.34, 2.79, 33.55], [2.31, 0.94, 33.29], [2.31, 4.8, 32.99], [5.1, 6.55, 32.92], [5.14, 2.39, 32.68], [0.46, 0.51, 32.44], [4.53, 4.32, 32.46], [3.41, 1.45, 31.63], [1.09, 5.69, 31.22], [0.18, 2.68, 30.73], [4.05, 6.49, 30.6], [5.1, 4.62, 30.47], [5.12, 0.4, 30.31], [2.2, 2.23, 29.74], [2.31, 5.95, 29.52], [3.25, 4.13, 29.85], [1.34, 7.76, 29.05], [0.72, 4.65, 28.8]], "largest_force_eV_per_A": 0.046}, "run_times": ["structure search with the learned potential PET-MAD and D3 (114 atoms): 268 s on 16 vCPUs (AMD EPYC).", "r²SCAN+rVV10 potentials and edges of a bulk crystal in our DFT code, 2 runs (4 to 10 atoms): 5 to 6 s each on 16 vCPUs (AMD EPYC).", "HSE06 band edges of a bulk crystal in our DFT code, 2 runs (4 to 10 atoms): 8 to 25 s each on 16 vCPUs (AMD EPYC, Intel Xeon).", "r²SCAN+rVV10 relaxation of a slab in our DFT code, 3 runs (44 to 114 atoms): 61 to 338 s each on 16 vCPUs (Intel Xeon).", "r²SCAN+rVV10 single point of a slab in our DFT code, 3 runs (44 to 114 atoms): 37 to 322 s each on 16 vCPUs (Intel Xeon)."]}